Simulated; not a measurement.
{"series": "Adsorption of the dimethylaminosilanes on bare MgO(100)", "what_changes": "the number of amino groups", "about": "These values are gathered from the members' own records, and the series may have further members that aren't given here. A pair of members is compared in the methods that have both. The methods disagree on it if two put it in opposite orders, each by more than any stated margin, and it's otherwise too close to tell if one is within that margin. Signs are counted likewise. A percentage is null where the mean size is within the margin. Agreement between methods doesn't show that they're right.", "quantities": [{"quantity": "adsorption energy, in eV", "methods_and_checks": ["Plane-wave PAW DFT, with one adsorbate in a periodic slab's cell. A learned potential proposed the poses, r²SCAN+rVV10 relaxed the best, and the other functionals took its lowest structure, which they relaxed again on metals and left as it was elsewhere, so another form may be lower in them. Each value is for the lowest structure found in which the adsorbate stays whole, counted from the clean slab and the free adsorbate, and is negative for binding. A member that reacted in every start, or in effect in its lowest structure, is missing. Reactions weren't searched for and no barrier was calculated, so a member with no remark on a lower product may be only metastable too. Members can also differ in their cell, as each one's coverage shows, and unlike surfaces in their slab's thickness and in how fully they're ended."], "members": [{"member": "SiH4", "note": "0.7 per nm²; no bond to the surface; its class is unchecked against measurements", "r²SCAN+rVV10": -0.34, "rev-vdW-DF2": -0.25, "RPBE-D3": -0.45, "HSE06-D3": -0.48, "ωB97M-V": -0.35}, {"member": "SiH3(NMe2)", "note": "0.7 per nm²; Si bonded to the surface's O at 1.72 Å; its class is unchecked against measurements", "r²SCAN+rVV10": -1.23, "rev-vdW-DF2": -0.86, "RPBE-D3": -1.14, "HSE06-D3": -1.54, "ωB97M-V": -1.17}, {"member": "SiH(NMe2)3", "note": "0.7 per nm²; N partly bonded to the surface's Mg at 2.52 Å; its class is unchecked against measurements", "r²SCAN+rVV10": -0.89, "rev-vdW-DF2": -0.6, "RPBE-D3": -1.18, "HSE06-D3": -1.2, "ωB97M-V": -0.99}], "agreement": {"margin": 0.05, "all methods": {"on_each_member's_sign": {"agree": 3, "disagree": 0}, "on_each_pair's_order": {"agree": 2, "disagree": 0, "too_close_to_tell": 1}}, "rev-vdW-DF2 against r²SCAN+rVV10": {"on_each_member's_sign": {"agree": 3, "disagree": 0}, "on_each_pair's_order": {"agree": 3, "disagree": 0}, "mean_difference": 0.25, "mean_absolute_difference_as_percent_of_the_mean_size": 30.5, "mean_absolute_difference_in_changes_between_members_as_percent_of_their_mean_size": 31.5}, "RPBE-D3 against r²SCAN+rVV10": {"on_each_member's_sign": {"agree": 3, "disagree": 0}, "on_each_pair's_order": {"agree": 2, "disagree": 0, "too_close_to_tell": 1}, "mean_difference": -0.103, "mean_absolute_difference_as_percent_of_the_mean_size": 19.9, "mean_absolute_difference_in_changes_between_members_as_percent_of_their_mean_size": 42.7}, "HSE06-D3 against r²SCAN+rVV10": {"on_each_member's_sign": {"agree": 3, "disagree": 0}, "on_each_pair's_order": {"agree": 3, "disagree": 0}, "mean_difference": -0.253, "mean_absolute_difference_as_percent_of_the_mean_size": 30.9, "mean_absolute_difference_in_changes_between_members_as_percent_of_their_mean_size": 19.1}, "ωB97M-V against r²SCAN+rVV10": {"on_each_member's_sign": {"agree": 3, "disagree": 0}, "on_each_pair's_order": {"agree": 3, "disagree": 0}, "mean_difference": -0.0167, "mean_absolute_difference_as_percent_of_the_mean_size": 6.9, "mean_absolute_difference_in_changes_between_members_as_percent_of_their_mean_size": 18.0}}}]}